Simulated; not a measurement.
{"property": "how strain changes a point defect's energies", "host": "α-Al2O3", "formula": "Al2O3", "defect": "an interstitial Cu", "symbol": "Cu_i", "method": "Plane-wave PAW DFT, in a supercell of 190 sites with one k-point away from Γ, Gaussian smearing of 0.01 eV and no symmetry, at 0 K and without vibrations, dispersion or spin–orbit coupling. Each charge starts from its own lowest site, structure and spin, which a search of many sites, rebonded shapes and random moves had found in r²SCAN and HSE06, without strain and with an older build. HSE06 relaxed the atoms to 0.005 eV/Å without strain, and to 0.01 at each strain of the series. DD-r²SCAN and r²SCAN each moved the atoms again, without strain. Each method has its own lattice and elastic constants, and its cutoff's middle is 510 eV in HSE06, 570 eV in DD-r²SCAN and 570 eV in r²SCAN. DD-r²SCAN is a dielectric-dependent global hybrid on r²SCAN, whose 32.2% of exact exchange is the inverse of r²SCAN's optical permittivity. G₀W₀ gives only the slope of the host's gap, on r²SCAN's orbitals and lattice and among 4×4×4 k-points. Each relaxed cell was searched for lower electronic states, with an open shell's net spin held. A strained one starts from the unstrained structure and magnetic order, so another form may come lower under strain. Dipoles come from the stress less the perfect supercell's, averaged over the defect's own symmetry. Charged formation energies have Kumagai and Oba's correction, with r²SCAN's static permittivity and its slope in the strain. Their dipoles take the band edge's own slope, in place of the program's estimated offset.", "known_error": "Against measurements, and as a share of their mean size, HSE06 missed the volumes of 12 dopants in Si, Ge, GaAs and diamond by 20% on average, the pressure shifts of 16 levels in Si, Ge, GaAs and InP by 19%, and the traceless dipoles of 6 defects in Si and diamond by 26%, with every clear sign right. Most of those levels' shifts are largely the band's own. No other host was checked, and so no oxide or nitride.", "definitions": "Strain and stress are positive in tension. The conventional cell's a lies along x and its b in the plane of x and y, and tensors are listed as xx, yy, zz, yz, xz and xy. The elastic dipole is minus the formation energy's slope in the strain, with the atoms' chemical potentials fixed. The relaxation volume is that energy's slope in the pressure, where 1 Å³ is 6.24 meV/GPa. It's the crystal's change of volume at a fixed number of sites. An atom's listed neighbours are only its nearest, and may leave out bonds that are over about a tenth longer. A charged defect's values depend on where its electrons go, and have the Fermi level tied to the valence band's top unless they name the conduction band. Where a strain splits either edge, dipoles and slopes take its mean, while the series takes the highest valence state and the lowest conduction one. Under biaxial strain the crystal is a film on the named plane with a free face, and under uniaxial stress a bar along the named direction with free sides, both by linear elasticity. Slopes are for the printed orientation under each equivalent plane or direction. The series takes at each sign the one that lowers the energy most, as if the defect could turn. Each charge is oriented and turned by itself, so the difference of two charges' printed slopes needn't be a level's. The values hold only for the printed form and its copies under the host's symmetry. Any form on an unlike site or along an unlike bond wasn't strained, though it can lie close in energy and have slopes of the other sign.", "notes": ["By the search it can also take the charge -1, at which it wasn't strained.", "All the methods share a supercell and k-point that needn't have the host's symmetry. Where an unpaired electron has nearly equal orbitals to choose from, that can pick one or turn the dipole."], "host_crystal": {"space_group": "R-3c", "a_b_c_Å": {"HSE06": [4.753, 4.753, 12.98], "DD-r²SCAN": [4.719, 4.719, 12.89], "r²SCAN": [4.759, 4.759, 12.996]}, "volume_per_atom_Å3": {"HSE06": 8.46, "DD-r²SCAN": 8.29, "r²SCAN": 8.5}, "bulk_modulus_GPa": {"HSE06": 258, "DD-r²SCAN": 277, "r²SCAN": 255}, "elastic_constants_in_HSE06_GPa": {"C11": 500, "C12": 166, "C13": 121, "C14": 21, "C24": -21, "C33": 503, "C44": 150, "C56": 21, "C66": 167}, "band_gap_eV": {"HSE06": 8.17, "DD-r²SCAN": 10.51, "r²SCAN": 7.15}, "gap_under_pressure_meV_per_GPa": {"HSE06": 51.3, "DD-r²SCAN": 50.2, "r²SCAN": 49.6, "G₀W₀": 56.8}, "dipole_to_add_per_unit_charge_for_the_conduction_band_in_HSE06_eV": [17.6, 17.6, 5.3, 0.0, 0.0, 0.0]}, "states": [{"charge": 3, "net_spin_μB": 2, "structure_in_HSE06": {"point_group_within_0.04_Å": "-3", "in_words": "One Cu lies between the sites, with 6 O at 1.91 Å and 2 Al at 2.28 Å. The host's other largest moves are Al by 0.36 Å and Al by 0.36 Å. The largest moments, in μB, are 1.02 on Cu, 0.14 on O, 0.14 on O and 0.14 on O.", "nearest_atoms_Å": ["Cu 0.00 0.00 0.00", "O -0.82 -1.35 -1.08", "O 0.82 1.35 1.08", "O 1.57 -0.03 -1.08", "O -1.57 0.03 1.08", "O -0.76 1.38 -1.08", "O 0.76 -1.38 1.08", "Al 0.00 0.00 2.28", "Al 0.00 0.00 -2.28"]}, "Bader_charges_and_volumes_in_HSE06": "Cu +1.36 e and 6.5 Å³; the perfect host's Al +2.59 e and 3.1 Å³; the perfect host's O -1.72 e and 12.0 Å³", "elastic_dipole_eV": {"HSE06": [8.5, 8.5, 48.9, 0.0, 0.0, 0.0], "DD-r²SCAN": [8.4, 8.4, 50.8, 0.0, 0.0, 0.0], "r²SCAN": [9.0, 9.0, 49.2, 0.0, 0.0, 0.0]}, "relaxation_volume_Å3": {"HSE06": 14.3, "DD-r²SCAN": 13.6, "r²SCAN": 14.6}, "relaxation_volume_with_the_Fermi_level_at_the_conduction_band_Å3": {"HSE06": 38.9, "DD-r²SCAN": 37.7, "r²SCAN": 38.5}, "slopes_of_the_formation_energy": {"meV_per_%_of_biaxial_strain": {"(0 0 1)": {"HSE06": 65, "DD-r²SCAN": 77, "r²SCAN": 52}}, "meV_per_%_of_strain_under_uniaxial_stress": {"[1 0 0], [0 1 0], [1 1 0]": {"HSE06": 23, "DD-r²SCAN": 27, "r²SCAN": 18}}}}, {"charge": 2, "net_spin_μB": 1, "structure_in_HSE06": {"point_group_within_0.04_Å": "-1", "in_words": "One Cu lies between the sites, with 6 O at 1.93 to 2.06 Å and 2 Al at 2.25 Å. The host's other largest moves are Al by 0.32 Å and Al by 0.32 Å. The largest moments, in μB, are 0.70 on Cu.", "nearest_atoms_Å": ["Cu 0.00 0.00 0.00", "O -1.60 0.06 1.09", "O 1.60 -0.06 -1.09", "O -0.75 1.41 -1.10", "O 0.75 -1.41 1.10", "O -0.90 -1.43 -1.17", "O 0.90 1.43 1.17", "Al 0.02 0.03 2.25", "Al -0.02 -0.03 -2.25"]}, "Bader_charges_and_volumes_in_HSE06": "Cu +1.11 e and 7.1 Å³", "elastic_dipole_eV": {"HSE06": [7.5, 9.5, 38.6, 2.8, 1.2, 1.8], "DD-r²SCAN": [6.9, 10.4, 40.3, 0.6, 2.2, 0.2], "r²SCAN": [7.0, 10.7, 38.6, 1.1, 2.3, 0.4]}, "relaxation_volume_Å3": {"HSE06": 12.0, "DD-r²SCAN": 11.5, "r²SCAN": 12.2}, "relaxation_volume_with_the_Fermi_level_at_the_conduction_band_Å3": {"HSE06": 28.4, "DD-r²SCAN": 27.6, "r²SCAN": 28.1}, "slopes_of_the_formation_energy": {"meV_per_%_of_biaxial_strain": {"(0 0 1)": {"HSE06": 16, "DD-r²SCAN": 21, "r²SCAN": 5}}, "meV_per_%_of_strain_under_uniaxial_stress": {"[1 0 0]": {"HSE06": 24, "DD-r²SCAN": 31, "r²SCAN": 28}, "[0 1 0]": {"HSE06": 15, "DD-r²SCAN": -6, "r²SCAN": -10}, "[1 1 0]": {"HSE06": -22, "DD-r²SCAN": -3, "r²SCAN": -12}}}}, {"charge": 1, "net_spin_μB": 0, "structure_in_HSE06": {"point_group_within_0.1_Å": "-3", "in_words": "One Cu lies between the sites, with 6 O at 2.06 Å and 2 Al at 2.18 Å.", "nearest_atoms_Å": ["Cu 0.00 0.00 0.00", "O -0.92 -1.43 -1.15", "O 0.92 1.44 1.15", "O 1.70 -0.08 -1.15", "O -1.70 0.08 1.15", "O -0.78 1.51 -1.15", "O 0.78 -1.51 1.15", "Al 0.00 0.00 2.18", "Al 0.00 0.00 -2.18"]}, "Bader_charges_and_volumes_in_HSE06": "Cu +0.55 e and 8.3 Å³", "elastic_dipole_eV": {"HSE06": [11.1, 11.1, 28.4, 0.0, 0.0, 0.0], "DD-r²SCAN": [11.4, 11.4, 29.4, 0.0, 0.0, 0.0], "r²SCAN": [11.5, 11.5, 28.4, 0.0, 0.0, 0.0]}, "relaxation_volume_Å3": {"HSE06": 10.7, "DD-r²SCAN": 10.3, "r²SCAN": 11.0}, "relaxation_volume_with_the_Fermi_level_at_the_conduction_band_Å3": {"HSE06": 19.0, "DD-r²SCAN": 18.4, "r²SCAN": 18.9}, "slopes_of_the_formation_energy": {"meV_per_%_of_biaxial_strain": {"(0 0 1)": {"HSE06": -86, "DD-r²SCAN": -87, "r²SCAN": -97}}, "meV_per_%_of_strain_under_uniaxial_stress": {"[1 0 0], [0 1 0], [1 1 0]": {"HSE06": -30, "DD-r²SCAN": -31, "r²SCAN": -34}}}}], "levels": [{"transition": "(+3/+2)", "above_the_valence_band_eV": {"HSE06": 0.77, "DD-r²SCAN": 1.63, "r²SCAN": 0.47}, "growth_of_its_distance_from_the_valence_band_meV_per_GPa": {"HSE06": -14, "DD-r²SCAN": -13, "r²SCAN": -15}, "growth_of_its_distance_from_the_conduction_band_meV_per_GPa": {"HSE06": 66, "DD-r²SCAN": 63, "r²SCAN": 65}}, {"transition": "(+2/+1)", "above_the_valence_band_eV": {"HSE06": 2.82, "DD-r²SCAN": 4.13, "r²SCAN": 2.09}, "growth_of_its_distance_from_the_valence_band_meV_per_GPa": {"HSE06": -8, "DD-r²SCAN": -8, "r²SCAN": -8}, "growth_of_its_distance_from_the_conduction_band_meV_per_GPa": {"HSE06": 59, "DD-r²SCAN": 58, "r²SCAN": 57}}], "agreement_of_the_methods": "Each of the defect's volumes and slopes has 3 methods. Of the 18 that aren't close to zero, they differ on the sign of 1 (the uniaxial slope for the charge +2 on [0 1 0]), and their range is a median 9% of the largest size. They agree on the order of the charges' volumes. With r²SCAN in a supercell of 380 sites with its own shape and k-point, the relaxation volume of the charge +3 is 14.6 Å³ against 14.6, which differs by 0% of the host's volume per atom. Its dipole's components change by up to 0.5 eV and its principal values by 0.5, of at most 49.2. With r²SCAN in a supercell of 380 sites with its own shape and k-point, the relaxation volume of the charge +2 is 12.2 Å³ against 12.2, which differs by 0% of the host's volume per atom. Its dipole's components change by up to 0.3 eV and its principal values by 0.3, of at most 38.8. With r²SCAN in a supercell of 380 sites with its own shape and k-point, the relaxation volume of the charge +1 is 11.0 Å³ against 11.0, which differs by 0% of the host's volume per atom. Its dipole's components change by up to 0.2 eV and its principal values by 0.2, of at most 28.4.", "series_in_HSE06": {"hydrostatic_pressure": {"volume_change_%": [-1.5, 0.0, 1.5], "pressure_GPa": [3.99, 0.0, -3.74], "band_gap_eV": [8.369, 8.17, 7.973], "charge_+3": {"change_in_formation_energy_meV": [350, 0, -340], "the_same_at_the_conduction_band_meV": [947, 0, -932], "mean_distance_from_Cu_to_its_6_nearest_O_Å": [1.906, 1.912, 1.918]}, "charge_+2": {"change_in_formation_energy_meV": [294, 0, -284], "the_same_at_the_conduction_band_meV": [692, 0, -678], "mean_distance_from_Cu_to_its_6_nearest_O_Å": [1.97, 1.978, 1.985]}, "charge_+1": {"change_in_formation_energy_meV": [265, 0, -255], "the_same_at_the_conduction_band_meV": [464, 0, -452], "mean_distance_from_Cu_to_its_6_nearest_O_Å": [2.048, 2.057, 2.066]}, "(+3/+2)_above_the_valence_band_eV": [0.715, 0.771, 0.828], "(+2/+1)_above_the_valence_band_eV": [2.791, 2.82, 2.848]}, "biaxial_strain_on_(0 0 1)": {"strain_%": [-2.0, -1.0, 0.0, 1.0, 2.0], "stress_GPa": [-13.01, -6.29, 0.0, 5.88, 11.37], "volume_change_per_unit_strain": 1.52, "band_gap_eV": [8.594, 8.408, 8.17, 7.843, 7.519], "rise_of_the_valence_top_beyond_its_mean_slope_meV": [222, 88, 0, -2, -6], "charge_+3": {"change_in_formation_energy_meV": [561, 205, 0, 64, 131], "the_same_at_the_conduction_band_meV": [1833, 919, 0, -916, -1822], "mean_distance_from_Cu_to_its_6_nearest_O_Å": [1.898, 1.905, 1.912, 1.92, 1.928]}, "charge_+2": {"change_in_formation_energy_meV": [436, 166, 0, 17, 41], "the_same_at_the_conduction_band_meV": [1284, 641, 0, -637, -1261], "mean_distance_from_Cu_to_its_6_nearest_O_Å": [1.961, 1.969, 1.978, 1.986, 1.995]}, "charge_+1": {"change_in_formation_energy_meV": [407, 177, 0, -85, -167], "the_same_at_the_conduction_band_meV": [831, 415, 0, -412, -818], "mean_distance_from_Cu_to_its_6_nearest_O_Å": [2.037, 2.047, 2.057, 2.067, 2.078]}, "(+3/+2)_above_the_valence_band_eV": [0.646, 0.732, 0.771, 0.724, 0.68], "(+2/+1)_above_the_valence_band_eV": [2.791, 2.832, 2.82, 2.718, 2.612]}, "uniaxial_stress_along_[1 0 0]_unless_another_is_named": {"strain_%": [-1.0, 0.0, 1.0], "stress_GPa": [-4.3, 0.0, 4.23], "volume_change_per_unit_strain": 0.53, "band_gap_eV": [8.242, 8.17, 8.053], "rise_of_the_valence_top_beyond_its_mean_slope_meV": [40, 0, 0], "charge_+3": {"change_in_formation_energy_meV": [98, 0, 22], "the_same_at_the_conduction_band_meV": [314, 0, -328], "mean_distance_from_Cu_to_its_6_nearest_O_Å": [1.91, 1.912, 1.915]}, "charge_+2": {"direction": ["[1 0 0]", null, "[1 1 0]"], "change_in_formation_energy_meV": [56, 0, -23], "the_same_at_the_conduction_band_meV": [200, 0, -257], "mean_distance_from_Cu_to_its_6_nearest_O_Å": [1.975, 1.978, 1.981]}, "charge_+1": {"change_in_formation_energy_meV": [71, 0, -30], "the_same_at_the_conduction_band_meV": [143, 0, -147], "mean_distance_from_Cu_to_its_6_nearest_O_Å": [2.053, 2.057, 2.06]}, "(+3/+2)_above_the_valence_band_eV": [0.729, 0.771, 0.725], "(+2/+1)_above_the_valence_band_eV": [2.835, 2.82, 2.813]}}, "run_times": ["HSE06 relaxation and search for lower states of the perfect supercell, in the DFT code (190 atoms): 35 s on one H200.", "HSE06 relaxation and search for lower states, in the DFT code, 2 runs (191 atoms): 38 to 46 s each on one H200.", "HSE06 relaxations and searches for lower states under strain of the perfect supercell, in the DFT code (190 atoms): 43 s on one H100.", "HSE06 relaxations and searches for lower states under strain of the perfect supercell, in the DFT code, 3 runs (190 atoms): 38 to 74 s each on one H200.", "HSE06 relaxations and searches for lower states under strain, in the DFT code, 2 runs (191 atoms): 171 to 229 s each on one H200.", "HSE06 relaxation and search for lower states, in the DFT code (191 atoms): 29 s on one H100.", "HSE06 relaxations and searches for lower states under strain, in the DFT code (191 atoms): 184 s on one H100.", "DD-r²SCAN relaxation and search for lower states of the perfect supercell, in the DFT code (190 atoms): 36 s on one H200.", "DD-r²SCAN relaxation and search for lower states, in the DFT code, 3 runs (191 atoms): 37 to 71 s each on one H200.", "r²SCAN relaxation and search for lower states of the perfect supercell, in the DFT code (190 atoms): 118 s on 8 vCPUs (AMD EPYC).", "r²SCAN relaxation and search for lower states, in the DFT code, 3 runs (191 atoms): 124 to 362 s each on 8 vCPUs (AMD EPYC).", "r²SCAN relaxation and search for lower states of the perfect supercell, in the DFT code (380 atoms): 206 s on 16 vCPUs (AMD EPYC).", "r²SCAN relaxation and search for lower states, in the DFT code, 3 runs (381 atoms): 327 to 554 s each on 16 vCPUs (AMD EPYC)."]}